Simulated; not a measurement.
{"property": "nucleation of a metal on a surface: a small cluster, flat against heaped", "metal": "Sb", "atoms": 3, "substrate": "monolayer 1T-SnS₂", "series": ["Sb clusters on monolayer 1T-SnS₂, by the number of atoms", "Clusters of 3 atoms on monolayer 1T-SnS₂, by the metal", "Clusters of 3 Sb atoms, by the substrate"], "slab": "It's one free-standing layer. Its cell has 48 atoms.", "method": "Plane-wave PAW DFT, with a dipole correction, a 2×2 k-mesh and 0.03 eV of Gaussian smearing, from which the energies are extrapolated to none. r²SCAN+rVV10 (cutoff 450 eV) chose the structures. PBEsol (420 eV) and rev-vdW-DF2 (420 eV) relaxed those again wherever they give a value, with no wider search. Each of these has its own lattice constant. In the DFT code each final energy had a search for lower electronic states with collinear spins, which doesn't try every magnetic order. There is no spin–orbit, zero-point or thermal term, and no vibrations were calculated. The free atom is in each method's lowest state, which needn't be the real atom's.", "search": "The learned potentials PET-MAD-S v1.6.0 and PET-OMat-S v1.0.0 (with D3) and a third one relaxed 370 random, grown and altered starts, and any that split or came within 4.3 Å of its periodic image was dropped. r²SCAN+rVV10 at 450 eV on a 1×1 k-mesh shifted off Γ began to relax 16 of their low structures, and went on with 6, of which 3 had the full settings. A potential also chose some of the relaxations' steps, but every structure here ends on DFT's own forces (at most 0.06 eV/Å, or 0.08 in the other relaxed methods).", "definitions": "A cluster is heaped if an atom sits on top of others, or stands over 1.2 Å above one and clearly further from the slab, so an upright one counts. Any other is called flat, and can be tilted, puckered or even three-dimensional. Either may be a saddle. One under which a bond of the slab has parted counts apart, as reacted. Reactions, alloying and defects weren't searched for. But for their difference, the energies are of the lower of flat and heaped, and a positive binding is a gain.", "known_errors": "This method missed our own marks against measurements. In r²SCAN+rVV10, dimers' binding on metals had a median error of 47% (0.09 eV; always guessing the measured median gives 34%), too strong in 6 of 14, with the right sign in 10 of 11 changes over 0.1 eV. Lone atoms' binding, nearly all on metals, had a median error of 26% (0.53 eV; always guessing the measured median gives 15%), too strong in 21 of 26, with the right sign in 48 of 62 changes over 0.1 eV. Whether the flat cluster of six is the lower gave the observed wetting in 50 of 59 pairs, and wrongly said 'wets' in 9 and 'does not wet' in 0, while guessing that metals alone are wetted gets 50. No nitride, silica or passivated face was among these. A search of twice the effort from another seed, on 25 random pairs of this sort, ended over 0.1 eV lower for 8 of 129 structures and as much higher for 1 (by at most 1.2 eV, or 11% of that one's binding against free atoms). It found 6 forms that the first hadn't, and missed 3. With a denser mesh (and a metal one layer thicker) or a wider sheet, the binding per atom of 12 clusters of four against free atoms moved by at most 0.09 eV (2%). Heaped less flat moved by at most 0.11 eV (10% of its mean size), but for one case whose new search missed the lowest heap, by 2.0 eV.", "energies_eV": {"heaped less flat, for the whole cluster (positive if flat is lower)": {"r²SCAN+rVV10": 1.01, "PBEsol": 1.01, "rev-vdW-DF2": 0.93}, "binding per atom, against lone adatoms": {"r²SCAN+rVV10": 1.28, "PBEsol": 0.92, "rev-vdW-DF2": 0.88}, "binding of the last atom, against a lone adatom": {"r²SCAN+rVV10": 2.38, "PBEsol": 1.74, "rev-vdW-DF2": 1.74}, "binding per atom, against free atoms": {"r²SCAN+rVV10": 2.08, "PBEsol": 2.47, "rev-vdW-DF2": 2.39}}, "agreement_on_the_sign": {"heaped less flat, for the whole cluster (positive if flat is lower)": "all 3 methods agree", "binding per atom, against lone adatoms": "all 3 methods agree"}, "structures_in_r²SCAN+rVV10": {"surface_cell_ang": [[14.62, 0.0], [7.31, 12.66]], "flat": {"shape": "planar", "raised_atoms": 0, "distances_between_neighbours_ang": [2.72, 2.73, 2.8], "each_atom's_nearest_in_the_slab_ang": ["S 3.51", "S 2.73", "S 2.76"], "heights_over_the_clean_slab's_highest_atom_but_H_ang": [3.29, 2.66, 2.69], "largest_move_of_a_slab_atom_but_H_ang": 0.11, "bader_charge_e": 0.63, "atoms'_Hirshfeld_moments_muB": [0.0, 0.0, 0.0], "moment_of_the_cell_muB": 0.0, "work_function_eV": 4.59, "binding_within_the_cluster_lifted_off_and_frozen_eV": 5.16, "binding_of_that_frozen_cluster_to_the_slab_eV": 1.08, "distance_to_its_periodic_image_ang": 11.8, "atoms_from_its_middle_ang": ["Sb -1.31 -0.74 0.41", "Sb -0.04 1.59 -0.22", "Sb 1.34 -0.85 -0.19"], "nearest_slab_atoms_ang": ["S -0.47 1.76 -2.91", "S 1.31 -1.33 -2.91"]}, "heaped": {"shape": "planar", "raised_atoms": 1, "distances_between_neighbours_ang": [2.69, 2.69], "each_atom's_nearest_in_the_slab_ang": ["S 4.13", "S 2.47", "S 2.47"], "heights_over_the_clean_slab's_highest_atom_but_H_ang": [3.66, 2.36, 2.36], "largest_move_of_a_slab_atom_but_H_ang": 0.19, "bader_charge_e": 0.69, "atoms'_Hirshfeld_moments_muB": [0.0, 0.0, 0.0], "moment_of_the_cell_muB": 0.0, "work_function_eV": 4.8, "binding_within_the_cluster_lifted_off_and_frozen_eV": 3.93, "binding_of_that_frozen_cluster_to_the_slab_eV": 1.3, "distance_to_its_periodic_image_ang": 9.9, "atoms_from_its_middle_ang": ["Sb 0.00 -0.07 0.87", "Sb -2.35 0.02 -0.43", "Sb 2.35 0.05 -0.43"], "nearest_slab_atoms_ang": ["S -1.81 0.13 -2.84", "S 1.81 0.13 -2.84"]}}, "lone_adatom": {"binding_against_the_free_atom_eV": {"r²SCAN+rVV10": 0.8, "PBEsol": 1.55, "rev-vdW-DF2": 1.5}, "in_r²SCAN+rVV10": {"each_atom's_nearest_in_the_slab_ang": ["S 2.45, S 2.45"], "heights_over_the_clean_slab's_highest_atom_but_H_ang": [1.74], "largest_move_of_a_slab_atom_but_H_ang": 0.25, "bader_charge_e": 0.73, "atoms'_Hirshfeld_moments_muB": [0.0], "moment_of_the_cell_muB": -0.5, "work_function_eV": 4.91}}, "free_atom's_unpaired_electrons": {"r²SCAN+rVV10": 3.0, "PBEsol": 3.0, "rev-vdW-DF2": 3.0, "HSE06+D3(BJ)": 3.0}, "clean_slab_in_r²SCAN+rVV10": {"band_edges_from_the_vacuum_on_a_3x3_mesh_through_Gamma_eV": [-7.12, -5.16]}, "other_runs": "Those of the lone adatom, the clean slab and the other references are in this pair's record of two atoms, and each smaller cluster's in its own.", "run_times": ["relaxations with a learned potential, and not DFT, 4 runs (51 atoms): 1 to 11 s each on one shared H100.", "search for a cluster's structures on the learned potential PET-MAD-S v1.6.0 (51 atoms): 113 s on 8 vCPUs (Intel Xeon).", "search for a cluster's structures on the learned potential PET-OMat-S v1.0.0 (51 atoms): 170 s on 8 vCPUs (AMD EPYC).", "r²SCAN+rVV10 points of a first look at a cluster, in the DFT code, 10 runs (51 atoms): 10 to 14 s each on one H100.", "r²SCAN+rVV10 points of a first look at a cluster (first steps chosen on PET-MAD-S v1.6.0, corrected to them), in the DFT code, 3 runs (51 atoms): 17 to 18 s each on one H100.", "r²SCAN+rVV10 points of a first look at a cluster (first steps chosen on PET-OMat-S v1.0.0, corrected to them), in the DFT code, 3 runs (51 atoms): 16 to 18 s each on one H100.", "r²SCAN+rVV10 points that relax a cluster (first steps chosen on PET-MAD-S v1.6.0, corrected to them), in the DFT code (51 atoms): 22 s on one H100.", "r²SCAN+rVV10 points that relax a cluster, in the DFT code, 3 runs (51 atoms): 8 to 45 s each on one H100.", "r²SCAN+rVV10 points that relax a cluster (first steps chosen on PET-OMat-S v1.0.0, corrected to them), in the DFT code, 2 runs (51 atoms): 15 to 27 s each on one H100.", "r²SCAN+rVV10 points that relax a cluster, with the search for lower states (first steps chosen on PET-OMat-S v1.0.0, corrected to them), in the DFT code, 2 runs (51 atoms): 27 to 38 s each on one H100.", "r²SCAN+rVV10 points that relax a cluster, with the search for lower states, in the DFT code (51 atoms): 16 s on one H100.", "PBEsol points that relax a cluster, with the search for lower states, in the DFT code (51 atoms): 15 s on one H100.", "rev-vdW-DF2 points that relax a cluster, with the search for lower states, in the DFT code (51 atoms): 22 s on one H100.", "r²SCAN+rVV10 single points of a cluster lifted off its slab, with the search for lower states, in the DFT code, 2 runs (3 atoms): 9 s each on one H100.", "PBEsol points that relax a cluster, with the search for lower states (first steps chosen on PET-OMat-S v1.0.0, corrected to them), in the DFT code (51 atoms): 18 s on one H100.", "rev-vdW-DF2 points that relax a cluster, with the search for lower states (first steps chosen on PET-OMat-S v1.0.0, corrected to them), in the DFT code (51 atoms): 19 s on one H100."]}